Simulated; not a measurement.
{"series": "Core-level shifts of the host's atoms around an interstitial guest next to an interstitial O in crystalline InGaZnO₄, with Ga and Zn ordered in rows", "what_changes": "the guest and the charge, and with them at times the shape or the kind of site", "about": "These values are gathered from the members' own records, and the series may have further members that aren't given here. A pair of members is compared in the methods that have both. The methods disagree on it if two put it in opposite orders, each by more than any stated margin, and it's otherwise too close to tell if one is within that margin. Signs are counted likewise. A percentage is null where the mean size is within the margin. Agreement between methods doesn't show that they're right.", "quantities": [{"quantity": "the O 1s shift of any O that is bonded to H, or else of the defect's own O, or else of the one whose bonds it changes most, or if our count of bonds finds none, of the one within 5.5 Å that has the largest initial-state shift, against its own site in the perfect crystal (or, if it's on none, the mean of the sites), in eV", "methods_and_checks": ["Each is a ΔSCF shift in VASP, with a whole core hole, on r²SCAN's structure in a cell of 168 sites, and is positive for a higher binding energy. A small v is a vacancy. This method missed its lab check: r²SCAN's shifts of hosts' atoms were a mean 56% off those measured for the same bonds at surfaces, at interfaces and in films, mostly too large at charged defects and too small at neutral ones, and its shifts of guests were 89% off. That of Si–H in silicon had the wrong sign, and no metal's line was checked."], "members": [{"member": "H_i–O_i(+1)", "note": "The O is on or near a site of its own, 1.0 Å from the nearest part of the defect, and has 1 H at 0.99 Å, 2 Ga at 2.00 to 2.02 Å, 1 Zn at 2.16 Å and 1 O at 2.57 Å. The site of O that holds O and O is of kind 4 of 4, which has 1 Ga at 1.94 Å and 3 In at 2.21 to 2.23 Å in the perfect crystal.", "r²SCAN": 2.27, "HSE06": 2.31, "PBEsol": 2.06}, {"member": "H_i–O_i(-1)", "note": "The O is part of the defect itself, on no site of O's own or sharing one, and has 1 H at 0.96 Å, 1 Ga at 1.92 Å, 2 Zn at 1.93 to 1.94 Å and 3 O at 2.35 to 2.40 Å. Another O shifts the other way, by -1.26 eV in r²SCAN.", "r²SCAN": 0.23, "HSE06": 0.19, "PBEsol": 0.22}], "agreement": {"margin": 0.1, "all methods": {"on_each_member's_sign": {"agree": 2, "disagree": 0}, "on_each_pair's_order": {"agree": 1, "disagree": 0}}, "HSE06 against r²SCAN": {"on_each_member's_sign": {"agree": 2, "disagree": 0}, "on_each_pair's_order": {"agree": 1, "disagree": 0}, "mean_difference": 0.0, "mean_absolute_difference_as_percent_of_the_mean_size": 3.2, "mean_absolute_difference_in_changes_between_members_as_percent_of_their_mean_size": 3.9}, "PBEsol against r²SCAN": {"on_each_member's_sign": {"agree": 2, "disagree": 0}, "on_each_pair's_order": {"agree": 1, "disagree": 0}, "mean_difference": -0.11, "mean_absolute_difference_as_percent_of_the_mean_size": 8.8, "mean_absolute_difference_in_changes_between_members_as_percent_of_their_mean_size": 9.8}}}, {"quantity": "the Ga 2p shift of the defect's own Ga, or else of the one whose bonds it changes most, or if our count of bonds finds none, of the one within 5.5 Å that has the largest initial-state shift, against its own site in the perfect crystal (or, if it's on none, the mean of the sites), in eV", "methods_and_checks": ["Each is a ΔSCF shift in VASP, with a whole core hole, on r²SCAN's structure in a cell of 168 sites, and is positive for a higher binding energy. A small v is a vacancy. This method missed its lab check: r²SCAN's shifts of hosts' atoms were a mean 56% off those measured for the same bonds at surfaces, at interfaces and in films, mostly too large at charged defects and too small at neutral ones, and its shifts of guests were 89% off. That of Si–H in silicon had the wrong sign, and no metal's line was checked."], "members": [{"member": "H_i–O_i(+1)", "note": "The Ga is on or near a site of its own, 2.4 Å from the nearest part of the defect, and has 5 O at 1.86 to 2.11 Å. It was chosen for its initial-state shift. The site of O that holds O and O is of kind 4 of 4, which has 1 Ga at 1.94 Å and 3 In at 2.21 to 2.23 Å in the perfect crystal.", "r²SCAN": 0.61, "HSE06": 0.64, "PBEsol": 0.57}, {"member": "H_i–O_i(-1)", "note": "The Ga is on or near a site of its own, 1.9 Å from the nearest part of the defect, and has 6 O at 1.92 to 2.11 Å.", "r²SCAN": -0.67, "HSE06": -0.69, "PBEsol": -0.66}], "agreement": {"margin": 0.1, "all methods": {"on_each_member's_sign": {"agree": 2, "disagree": 0}, "on_each_pair's_order": {"agree": 1, "disagree": 0}}, "HSE06 against r²SCAN": {"on_each_member's_sign": {"agree": 2, "disagree": 0}, "on_each_pair's_order": {"agree": 1, "disagree": 0}, "mean_difference": 0.005, "mean_absolute_difference_as_percent_of_the_mean_size": 3.9, "mean_absolute_difference_in_changes_between_members_as_percent_of_their_mean_size": 3.9}, "PBEsol against r²SCAN": {"on_each_member's_sign": {"agree": 2, "disagree": 0}, "on_each_pair's_order": {"agree": 1, "disagree": 0}, "mean_difference": -0.015, "mean_absolute_difference_as_percent_of_the_mean_size": 3.9, "mean_absolute_difference_in_changes_between_members_as_percent_of_their_mean_size": 3.9}}}]}